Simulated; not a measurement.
{"property": "local vibrational modes of a defect", "host": "monoclinic HfO₂", "formula": "HfO2", "defect": "Si on a site of Hf", "symbol": "Si_Hf", "charge": "-1", "space_group_of_the_host": "P2_1/c", "series": ["Local modes of an atom on a site of Hf in monoclinic HfO₂", "Local modes of Si_Hf in monoclinic HfO₂, by charge", "Local modes of Si_Hf(-1) across hosts"], "method": "Every value is calculated by DFT, and not measured, in the plane-wave PAW program VASP 6.6.1, and is in the meta-GGA r²SCAN unless it's under another method's name. The cell has 96 sites, on the lattice of r²SCAN in our DFT code, with one mean-value k-point, a cutoff of 500 eV and the PAW files Hf_sv_GW, O_GW_new and Si. Its charge has a uniform background, and its forces no correction for that. Each run began with a rough one in PBEsol, from neutral atoms, whose mismatch in charge can set off a BRMIX warning there. The form and spin that it starts from were the lowest at this charge in HSE06, in a search of many sites, shapes and spins in our DFT code, on an earlier build, in which this charge is stable for some Fermi levels. That leaves out states whose carrier spreads into the host's bands. Such a search misses a lower form in about 4% of cases. r²SCAN relaxed that start, and moved the light atom (Si#1) by ±0.02 Å along three axes. The other force constants began as the perfect supercell's in r²SCAN, with guessed springs for new bonds. Those that a local mode needs were then calculated, by further moves along it, until at least 95% of it lay along calculated moves. That analysis is by our own code. To compare methods, the screened hybrid HSE06 and the GGAs PBEsol and RPBE were each set to relax the defect in that cell, and to move it there along the highest of those modes, up to three (only the highest of a degenerate set), allowing for a small change in their shape. All keep that one lattice. Each method's own would change its values. There is no dispersion term, spin–orbit coupling, temperature or zero-point expansion of the lattice.", "lab_check": "For modes of heavier atoms, r²SCAN passed a check against 45 measured lines in semiconductors, with none in an oxide. It found no mode for one. Its harmonic values of the rest were 2.0% off on average and 9% at worst, and its changes between defects in one host were 8% off, with the right sign in 269 of the 270 that were over 3%. HSE06 was about 2% off, and PBEsol and RPBE 3 to 4% too low. Over both H and heavier atoms, 45 isotope shifts were 4.6% off. Most of the measured lines were read in abstracts, reviews and tables, and no mode in a gap of the host's bands was among them.", "known_error": "In 95 defects in oxides, nitrides and other crystals with wide gaps, a cell of about twice this size changed local modes by 0.5% on average and 2.6% at most, but for one that relaxed otherwise. A 2×2×2 k-mesh changed those of about 120 defects by 0.2% on average and 3% at most. Harder PAW files at 950 eV changed 115 defects' modes by 0.5% on average and 7% at most. Moving every atom changed three defects' by at most 0.2%. A mode near a band's edge can count as local in one cell and not in another, and one can be missed if it's weakly localised, above all in a gap, or if it lies mostly on a displaced neighbour. Under 1,000 cm⁻¹ HSE06's values, which come from its forces, are now and then rough. ", "definitions": "A local mode here lies outside the perfect crystal's phonon bands (over 1% above their top, or in a gap and 2.5% clear of them), and has at least 30% of its kinetic energy on the light atoms and their neighbours. The defect's other atoms may have modes of their own, which are given apart, and only where they were calculated and lie over 2% above the bands. The point group is that of the atoms within about 3 Å of the defect, to 0.05 Å. Modes that it makes degenerate are given as one, at their mean, since the cell's shape and its k-points can split them, and can lower the point group too. Wavenumbers are harmonic unless they're called anharmonic, and are for each element's commonest isotope. Whether a mode shows in infrared absorption or Raman scattering isn't calculated. A light atom's force constants and own wavenumbers are with every other atom held, along its three principal axes, and aren't lines of a spectrum. Its quartiles are those of the wavenumbers among which its kinetic energy along that axis is shared once all atoms move. Inside the host's bands these are rough, since they rest mostly on the perfect crystal's force constants, and are no sharp lines. A small v is a vacancy.", "structure_in_r²SCAN": {"shape": "One Si lies 0.61 Å from a 7-fold site of Hf, with 3 O at 1.67 to 1.70 Å.", "point_group": "C1", "atoms_Å": {"Si#1": "0.000 0.000 0.000", "O#2": "0.620 -1.286 -0.866", "O#3": "1.219 1.140 0.072", "O#4": "0.228 -0.514 1.604"}, "largest_force_left_eV/Å": 0.008}, "electrons_in_r²SCAN": {"net_spin_μB": 1, "moments_in_the_atoms'_spheres_μB": {"Si#1": 0.35, "O#3": 0.05}, "least_gap_within_one_spin_at_the_k_point_eV": 2.26, "energies_of_other_net_spins_above_it_unrelaxed_eV": {"3 μB": 4.83}}, "top_of_the_host's_phonon_bands_in_r²SCAN": "820 cm⁻¹, from the force constants of a perfect cell of 144 sites. Those lack the long-range field of the longest longitudinal optical waves, which may lie higher, or in a gap. Without that field a gap among the optical bands can also close, and a mode in it then isn't listed.", "local_modes": [{"r²SCAN_wavenumber_cm⁻¹": 872, "degeneracy": 1, "lies": "6% above the host's phonon bands", "motion": "It mainly stretches O#3–Si#1.", "shares_of_its_kinetic_energy": {"O#3": 0.69, "Si#1": 0.15, "O#4": 0.06}, "moves_for_a_longest_of_1": {"Si#1": "-0.26 -0.22 -0.07", "O#2": "0.04 -0.09 -0.07", "O#3": "0.68 0.73 -0.09", "O#4": "-0.04 -0.14 0.26"}, "changes_of_bonds_with_those_moves": {"Si#1–O#3": 1.33, "Si#1–O#4": 0.33}, "isotopes_in_r²SCAN": [{"change": "³⁰Si in place of ²⁸Si at Si#1", "wavenumber_cm⁻¹": 868, "shift_cm⁻¹": -4.0}, {"change": "¹⁸O in place of ¹⁶O at O#3", "wavenumber_cm⁻¹": 839, "shift_cm⁻¹": -32.7}], "by_method_cm⁻¹": {"r²SCAN": 872, "HSE06": 876, "PBEsol": 824, "RPBE": 836}, "methods'_range_as_%_of_their_mean": 6.1}, {"r²SCAN_wavenumber_cm⁻¹": 844, "degeneracy": 1, "lies": "3% above the host's phonon bands, but so near them that the longest longitudinal optical waves, which the cell lacks, may reach it", "motion": "It mainly stretches O#2–Si#1.", "shares_of_its_kinetic_energy": {"O#2": 0.62, "Si#1": 0.2}, "moves_for_a_longest_of_1": {"Si#1": "-0.12 0.35 0.22", "O#2": "0.39 -0.75 -0.52", "O#4": "-0.02 -0.06 0.08"}, "changes_of_bonds_with_those_moves": {"Si#1–O#3": -0.15, "Si#1–O#2": 1.43}, "isotopes_in_r²SCAN": [{"change": "³⁰Si in place of ²⁸Si at Si#1", "wavenumber_cm⁻¹": 838, "shift_cm⁻¹": -5.7}, {"change": "¹⁸O in place of ¹⁶O at O#2", "no_value": "It then mixes with other modes, or no longer counts as local."}], "by_method_cm⁻¹": {"r²SCAN": 844, "HSE06": 853, "PBEsol": 794, "RPBE": 795}, "methods'_range_as_%_of_their_mean": 7.2}], "light_atoms_in_r²SCAN": [{"atom": "Si#1", "neighbours_Å": {"O#3": 1.67, "O#2": 1.67, "O#4": 1.7}, "principal_axes": [{"axis": "0.29 0.75 0.60", "force_constant_eV/Å²": 33.1, "own_wavenumber_cm⁻¹": 567, "quartiles_cm⁻¹": [380, 440, 750]}, {"axis": "0.35 0.50 -0.79", "force_constant_eV/Å²": 25.0, "own_wavenumber_cm⁻¹": 493, "quartiles_cm⁻¹": [300, 370, 690]}, {"axis": "0.89 -0.44 0.12", "force_constant_eV/Å²": 20.4, "own_wavenumber_cm⁻¹": 445, "quartiles_cm⁻¹": [290, 370, 470]}]}], "bonds_by_method_Å": {"mean from Si#1 to O#3, O#2 and O#4": {"r²SCAN": 1.68, "HSE06": 1.675, "PBEsol": 1.703, "RPBE": 1.705}}, "host_crystal": {"primitive_cell_Å": ["5.1136 0.0000 -0.0068", "0.0000 5.1816 0.0000", "-0.8647 0.0000 5.2237"], "supercell_matrices": {"96 sites": [[0, 0, -2], [2, 0, 1], [-1, -2, 0]]}}, "run_times": ["r²SCAN relaxation, force constants and local modes, in VASP, in the small cell (96 atoms): 5,480 s on 32 vCPUs (AMD EPYC).", "HSE06 relaxation and displacements, in VASP, in the small cell (96 atoms): 9,913 s on 32 vCPUs (AMD EPYC).", "PBEsol relaxation and displacements, in VASP, in the small cell (96 atoms): 1,313 s on 32 vCPUs (AMD EPYC).", "RPBE relaxation and displacements, in VASP, in the small cell (96 atoms): 1,408 s on 32 vCPUs (AMD EPYC).", "r²SCAN single point at another spin, in VASP, in the small cell (96 atoms): 196 s on 32 vCPUs (AMD EPYC)."]}